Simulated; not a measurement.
{"material": "P4mm BaTiO₃(100) on I4₁/amd BaCu₂O₂(001)", "family": "junctions of semiconductors and insulators", "design": {"substrate": "BaCu2O2", "film": "BaTiO3", "fit": 1}, "method": "One abrupt interface between two stoichiometric slabs in vacuum, at 0 K, with the film strained to the substrate. The bulk runs that line the slabs up are on that build too, but HSE06's edges are from an earlier one, and keep the places that they have there against the middle of r²SCAN+rVV10's gap. Indices are on the axes of each space group's standard setting. Each crystal was relaxed beforehand in r²SCAN+rVV10 in VASP. The learned potential PET-MAD ranked its faces and endings, and with D3 chose the arrangement, and but for magnetic metals and some other magnets set the film's thinning and inner displacements and each slab's far face, which DFT at first holds as they are. On earlier builds of our DFT code (PAW, 480 eV, dipole correction), r²SCAN+rVV10 first relaxed up to 6 Å on each side of the interface, and the same atoms of each slab alone, for up to three pairs of endings. The reported pair is the one that then had the highest work of separation less the cost of its two cuts, which is the potential's less what the bare slabs gain in DFT. Our DFT code's own optimiser moved every atom of the film, in the joined cell and alone, and the substrate's outer layers in the joined cell. The bare substrate stayed as it was. Band edges are those of the unstrained bulk crystals in HSE06, plus any spin–orbit shift, lined up by the atoms' potentials in each slab's middle, and followed to the interface along any field there. The spin–orbit shifts of BaCu₂O₂ and BaTiO₃ are from r²SCAN in VASP.", "check_against_measurements": {"summary": "The valence offsets were compared with published measurements on 103 pairs, whatever face was measured, and the conduction offsets on 40, many of them derived from measured gaps. They were 0.91 and 0.93 eV off (root mean square). Half of the valence offsets were within 0.38 eV, but 19 missed by over 1 eV, and the worst by 3.9 eV. Sorted afterwards, those with a face that is said to be made neutral by a partly filled plane, or with a warning of a field, did no better than predicting no change, and those with a gap of over 6 eV were about 1.2 eV off. The work and the dipole are unchecked. About a fifth of the library was added after this comparison: most of its magnets, ordered alloys and semimetals, every crystal of over 24 atoms, and those with Pr, Nd or a noble gas.", "properties": {"valence offset": {"bar": "missed, with a mean error in a change of 0.92 eV, against a bar of 0.35 and 1.76 for predicting no change", "least_change_taken_as_resolved": "0.95 eV"}, "conduction offset": {"bar": "missed, with a mean error in a change of 0.70 eV, against a bar of 0.35 and 1.42 for predicting no change", "least_change_taken_as_resolved": "0.95 eV"}}}, "known_limit": "Our DFT code often warns that a k-mesh, which is shifted off Γ, lacks the crystal's symmetry. For 107 bulk crystals with that warning, the HSE06 gaps were within 0.1 eV of VASP's. Its effect on the slabs is untested.", "warnings": ["Nothing tests how far the two crystals would react in time, or whether this interface could be grown. Other faces, endings or oxygen contents can give very different values."], "caution": "Some of these results are doubtful; see the notes after them.", "substrate": {"formula": "BaCu2O2", "space_group": "I4_1/amd", "lattice_lengths_A": [5.693, 5.693, 10.027], "face": "(001)", "cells_in_the_ending": 1, "outer_planes_before_relaxing": "Cu, BaO₂ at 1.3 Å, Cu₂ at 2.5 Å (the cut goes through a plane of Cu₂, and leaves it partly filled, with Cu)", "on_the_relaxed_bare_face": "each element's outermost atom lies at a depth of 0.0 Å for Ba, 0.0 Å for O and 0.0 Å for Cu", "hse06_gap_eV": 2.58, "r2scan_rvv10_gap_without_spin_orbit_coupling_eV": 1.58, "spin_orbit_coupling_included": true, "bare_ionisation_energy_eV": 4.17, "bare_electron_affinity_eV": 1.58}, "film": {"formula": "BaTiO3", "space_group": "P4mm", "lattice_lengths_A": [3.976, 3.976, 4.038], "face": "(100)", "cells_in_the_ending": 1, "outer_planes_before_relaxing": "TiO₂, BaO at 2.0 Å", "on_the_relaxed_bare_face": "each element's outermost atom lies at a depth of 0.0 Å for O, 0.1 Å for Ti and 1.9 Å for Ba", "note": "The lattice lengths are the unstrained crystal's, and the bare levels the strained film's.", "hse06_gap_eV": 3.28, "r2scan_rvv10_gap_without_spin_orbit_coupling_eV": 2.21, "spin_orbit_coupling_included": true, "bare_ionisation_energy_eV": 7.34, "bare_electron_affinity_eV": 4.05}, "fit": "2 cells of BaTiO₃(100) on 1 of BaCu₂O₂(001), with [011] along [100], in 32.4 Å² and 90 atoms; the film is strained by +1.2% and −0.3% in the plane, and started at +0.6% along its normal", "values": {"valence_offset_eV": -0.98, "conduction_offset_eV": -0.28, "work_of_separation_J_per_m2": 2.6, "shortest_distance_across_A": 1.87, "interface_dipole_eV": 2.19, "alignment": "staggered (type II), with the lower conduction edge in BaTiO₃ and the higher valence edge in BaCu₂O₂"}, "standard_errors": {}, "definitions": {"valence_offset_eV": "The film's valence edge less the substrate's.", "conduction_offset_eV": "The film's conduction edge less the substrate's.", "work_of_separation_J_per_m2": "The energy to part the interface into two relaxed slabs, with the film still strained.", "shortest_distance_across_A": "The shortest distance between an atom of the substrate and one of the film.", "interface_dipole_eV": "How far joining raises the film's levels against the substrate's, from where a common vacuum level puts them."}, "search": ["the learned potential PET-MAD, with D3's dispersion, relaxed 48 placings of 2 pairs of endings, and has a work of separation of 2.64 J/m² for this one", "BaCu₂O₂ ends, before relaxing and in one cell of its face, in Cu, BaO₂ at 1.3 Å, Cu₂ at 2.5 Å (the cut goes through a plane of Cu₂, and leaves it partly filled, with Cu)", "BaTiO₃ ends, before relaxing and in one cell of its face, in TiO₂, BaO at 2.0 Å"], "other_endings": ["ranked behind, while the films were nearly rigid, was the pair with BaTiO₃ ending in BaO, TiO₂ at 2.0 Å", "only the first pair of endings had its film freed, so the others' values aren't given"], "bonding": "shortest distance across 1.87 Å (Ti–O, the film's atom first); contacts within 1.17 times their covalent radii and 0.7 Å of both atoms' shortest: Ti–O 6.2 per nm² at 1.87–2.15 Å, O–Cu 6.2 per nm² at 2.11 Å, O–Ba 12.3 per nm² at 2.76–2.77 Å", "structure": {"cell_A": [[5.693, 0.0, 0.0], [0.0, 5.693, 0.0], [0.0, 0.0, 51.2]], "symbols": "Cu O Ba O Cu Cu O Ba O Cu Cu O Ba O Cu Cu O Ba O Cu Cu O Ba O Cu Cu O Ba O Cu Cu O Ba O Cu Cu O Ba O Cu Ba O Ti O O Ba O Ti O O Ba O Ti O O Ba O Ti O O Ba O Ti O O Ba O Ti O O Ba O Ti O O Ba O Ti O O Ba O Ti O O Ba O Ti O O", "substrate_atoms": 40, "positions_from_the_learned_potential_A": [[5.68, 1.82, 6.89], [5.66, 0.02, 6.87], [2.85, 5.62, 6.83], [2.84, 2.89, 7.24], [4.2, 2.9, 8.44], [1.48, 2.89, 8.44], [5.69, 2.95, 9.51], [5.69, 0.01, 9.47], [2.84, 0.01, 9.55], [2.84, 4.25, 10.69], [2.85, 1.44, 10.7], [2.85, 2.85, 11.91], [0.0, 2.85, 12.01], [5.69, 5.69, 12.11], [1.42, 0.0, 13.26], [4.27, 0.0, 13.26], [2.85, 0.0, 14.41], [2.85, 2.85, 14.52], [5.69, 2.85, 14.62], [0.0, 1.42, 15.77], [0.0, 4.27, 15.77], [0.0, 0.0, 16.92], [2.85, 0.0, 17.02], [2.85, 2.85, 17.13], [4.27, 2.85, 18.28], [1.42, 2.85, 18.28], [0.0, 2.85, 19.43], [0.0, 0.0, 19.53], [2.85, 5.69, 19.63], [2.85, 4.27, 20.77], [2.85, 1.43, 20.77], [2.85, 2.85, 21.91], [0.01, 2.86, 22.07], [0.01, 0.04, 22.12], [1.43, 0.01, 23.26], [4.27, 0.0, 23.25], [2.85, 0.02, 24.4], [2.85, 2.81, 24.61], [0.01, 2.86, 24.6], [0.0, 4.85, 25.09], [5.63, 5.63, 44.32], [2.87, 5.62, 44.37], [2.75, 5.63, 42.49], [1.44, 1.33, 42.47], [4.29, 1.38, 42.47], [5.64, 5.63, 40.43], [2.87, 5.62, 40.43], [2.71, 5.63, 38.5], [1.49, 1.33, 38.45], [4.33, 1.39, 38.45], [5.64, 5.62, 36.47], [2.88, 5.62, 36.43], [2.71, 5.63, 34.5], [1.49, 1.33, 34.45], [4.33, 1.39, 34.45], [5.64, 5.62, 32.47], [2.88, 5.62, 32.43], [2.72, 5.62, 30.53], [1.48, 1.32, 30.47], [4.33, 1.37, 30.46], [5.68, 5.57, 28.49], [2.87, 5.63, 28.45], [2.85, 5.56, 26.57], [1.45, 1.4, 26.52], [4.26, 1.41, 26.52], [2.79, 2.78, 44.32], [0.02, 2.78, 44.37], [5.59, 2.78, 42.49], [4.29, 4.18, 42.47], [1.44, 4.22, 42.47], [2.79, 2.78, 40.43], [0.02, 2.78, 40.43], [5.55, 2.78, 38.5], [4.34, 4.17, 38.45], [1.48, 4.23, 38.45], [2.8, 2.77, 36.47], [0.03, 2.78, 36.43], [5.55, 2.78, 34.5], [4.34, 4.17, 34.45], [1.48, 4.23, 34.45], [2.8, 2.77, 32.47], [0.03, 2.78, 32.43], [5.57, 2.76, 30.48], [4.32, 4.17, 30.47], [1.49, 4.23, 30.47], [2.83, 2.77, 28.52], [0.03, 2.79, 28.48], [0.01, 2.55, 26.48], [4.24, 4.29, 26.46], [1.47, 4.29, 26.47]], "relaxed_positions_A": [[5.68, 1.82, 6.89], [5.66, 0.02, 6.87], [2.85, 5.62, 6.83], [2.84, 2.89, 7.24], [4.2, 2.9, 8.44], [1.48, 2.89, 8.44], [5.69, 2.95, 9.51], [5.69, 0.01, 9.47], [2.84, 0.01, 9.55], [2.84, 4.25, 10.69], [2.85, 1.44, 10.7], [2.85, 2.85, 11.91], [0.0, 2.85, 12.01], [5.69, 5.69, 12.11], [1.42, 0.0, 13.26], [4.27, 0.0, 13.26], [2.85, 0.0, 14.41], [2.85, 2.85, 14.52], [5.69, 2.85, 14.62], [0.0, 1.42, 15.77], [0.0, 4.27, 15.77], [0.0, 0.0, 16.92], [2.85, 0.0, 17.02], [2.85, 2.85, 17.13], [4.27, 2.85, 18.28], [1.42, 2.85, 18.28], [0.0, 2.85, 19.43], [0.0, 0.0, 19.53], [2.85, 5.69, 19.63], [2.85, 4.27, 20.77], [2.85, 1.42, 20.78], [2.85, 2.85, 21.92], [0.0, 2.85, 22.06], [0.01, 0.04, 22.13], [1.42, -0.02, 23.27], [4.28, -0.02, 23.27], [2.85, -0.06, 24.41], [2.85, 2.75, 24.61], [0.01, 2.82, 24.62], [0.01, 4.81, 25.08], [5.65, 5.56, 44.26], [2.88, 5.56, 44.32], [2.76, 5.56, 42.43], [1.46, 1.27, 42.41], [4.3, 1.31, 42.41], [5.65, 5.56, 40.37], [2.88, 5.56, 40.39], [2.73, 5.56, 38.43], [1.48, 1.26, 38.41], [4.32, 1.32, 38.41], [5.65, 5.56, 36.43], [2.89, 5.56, 36.42], [2.73, 5.56, 34.47], [1.48, 1.26, 34.45], [4.33, 1.32, 34.45], [5.65, 5.56, 32.47], [2.89, 5.56, 32.46], [2.73, 5.56, 30.52], [1.48, 1.26, 30.48], [4.33, 1.32, 30.48], [5.68, 5.52, 28.49], [2.87, 5.58, 28.48], [2.85, 5.5, 26.56], [1.44, 1.35, 26.53], [4.26, 1.36, 26.54], [2.8, 2.71, 44.26], [0.04, 2.72, 44.31], [5.6, 2.71, 42.42], [4.3, 4.12, 42.41], [1.46, 4.16, 42.41], [2.81, 2.71, 40.37], [0.04, 2.72, 40.39], [5.57, 2.71, 38.41], [4.32, 4.11, 38.41], [1.48, 4.17, 38.41], [2.8, 2.71, 36.43], [0.04, 2.72, 36.44], [5.57, 2.71, 34.43], [4.33, 4.11, 34.45], [1.48, 4.17, 34.45], [2.81, 2.72, 32.47], [0.04, 2.71, 32.48], [5.57, 2.71, 30.45], [4.33, 4.11, 30.49], [1.49, 4.17, 30.49], [2.83, 2.71, 28.51], [0.03, 2.73, 28.52], [0.0, 2.5, 26.47], [4.24, 4.24, 26.49], [1.47, 4.24, 26.49]], "largest_force_eV_per_A": 0.024}, "notes_on_the_results": {"warnings": ["BaCu₂O₂'s bare levels, and so the dipole, are those of its partly filled plane, and may be far from a real surface's. So may the line-up, where the crystals hardly bond.", "Alone, the slab of BaTiO₃ carries a field, by which its bare levels were moved 0.13 eV.", "Alone, the slab of BaCu₂O₂ has rearranged, moving an atom of Cu by 1.2 Å, much as in the joined cell. Its bare levels are that slab's, and the work is measured against it.", "The film is thin, and has vacuum above it, so one under an electrode could keep more polarisation. Where the cell is wide enough, it may have lost its field by splitting into columns that are polarised in opposite directions, in a pattern that depends on the cell and can differ between the joined cell and the film alone. The comparison with measurements had nearly rigid films, and doesn't test a freed one.", "The pairs of endings were ranked with nearly rigid films, and another could come first if its film were freed too. The standard errors don't allow for that, or for a tie."]}, "run_times": ["structure search with the learned potential PET-MAD and D3 (90 atoms): 245 s on 16 vCPUs (AMD EPYC).", "r²SCAN+rVV10 potentials and edges of a bulk crystal in our DFT code, 2 runs (5 to 10 atoms): 6 to 7 s each on 16 vCPUs (AMD EPYC, Intel Xeon).", "HSE06 band edges of a bulk crystal in our DFT code, 2 runs (5 to 10 atoms): 7 to 14 s each on 16 vCPUs (AMD EPYC, Intel Xeon).", "r²SCAN+rVV10 relaxation of a slab in our DFT code (90 atoms): 2,046 s on 16 vCPUs (Intel Xeon).", "r²SCAN+rVV10 single point of a slab in our DFT code, 2 runs (50 to 90 atoms): 171 to 831 s each on 16 vCPUs (AMD EPYC, Intel Xeon).", "r²SCAN+rVV10 relaxation of a slab in our DFT code, 3 runs (40 to 90 atoms): 83 to 235 s each on 16 vCPUs (AMD EPYC, Intel Xeon).", "r²SCAN+rVV10 single point of a slab in our DFT code, 3 runs (40 to 90 atoms): 32 to 205 s each on 16 vCPUs (AMD EPYC, Intel Xeon).", "r²SCAN+rVV10 relaxation of a slab in our DFT code (50 atoms): 472 s on 16 vCPUs (AMD EPYC).", "r²SCAN+rVV10 single point of a slab in our DFT code, 2 runs (90 atoms): 165 to 270 s each on 16 vCPUs (Intel Xeon).", "r²SCAN+rVV10 single point of a slab in our DFT code, 3 runs (40 to 50 atoms): 25 to 227 s each on 8 vCPUs (AMD EPYC, Intel Xeon).", "potentials and band edges of a bulk crystal in our DFT code, in r²SCAN+rVV10, 2 runs (5 to 10 atoms): 7 to 9 s each on 16 vCPUs (AMD EPYC).", "r²SCAN+rVV10 relaxation of a slab in our DFT code, by its own optimiser, 2 runs (50 to 90 atoms): 46 to 247 s each on 32 vCPUs (Intel Xeon).", "HSE06 band edges of BaCu₂O₂, at listed points and over the zone, in our DFT code (10 atoms): 18 s on 16 vCPUs (AMD EPYC).", "HSE06 band edges of BaTiO₃, at listed points and over the zone, in our DFT code (5 atoms): 11 s on 16 vCPUs (AMD EPYC)."]}